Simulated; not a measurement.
{"formula": "FrRbAs3", "space_group": "Fmmm", "property": "band gap", "method": {"name": "HSE06, without phonons or spin–orbit coupling, but for the values that name the coupling", "program": "dft", "known_error": "In our tests on 27 semiconductors to which it gave under 1 eV, HSE06 missed the measured gap by 0.2 eV on average."}, "notes": ["HSE06's band edges were sought on its k-mesh, at points where the ground state's bands lie at or near their edges, and where its own levels pointed to a narrower gap. So a place that symmetry doesn't fix is usually taken from those bands, and is only rough.", "The change that spin–orbit coupling makes to the gap is from HSE06 made self-consistent with it.", "Coordinates of k are in the reciprocal axes of the conventional cell.", "The remaining notes are on the crystal's structure and ground state.", "Nearly all the compounds of Fr from which the hull is built are copies of like elements' compounds, so a missing competing phase is likelier than usual."], "structure": {"cell": {"a": 8.967, "b": 10.33, "c": 16.293}, "sites": [["Fr", "8f", 0.25, 0.25, 0.25], ["Rb", "8h", 0, 0.2402, 0], ["As", "8i", 0, 0, 0.3545], ["As", "16n", 0.2316, 0, 0.4268]], "relaxed_in": "r²SCAN+rVV10", "starting_structure": "a guess, made by putting other elements into another crystal's structure, with its cell estimated from like compounds, by learned potentials and a fit to DFT's volumes"}, "values": {"band_gap_eV": 0.85, "gap_type": "indirect", "valence_top_at": "zone-boundary point k = (0, 1, 0)", "conduction_bottom_at": "zone-boundary point k = (1, 0, 0)", "least_direct_gap_eV": 0.95, "least_direct_gap_at": "near k = (0.18, 1, 0)", "band_gap_with_spin_orbit_eV": 0.85, "least_direct_gap_with_spin_orbit_eV": 0.94}, "ground_state": {"method": "r²SCAN+rVV10", "program": "dft", "energy_above_hull_meV_per_atom": 1, "band_gap_eV": 0.55, "band_gap_with_spin_orbit_eV": 0.55, "magnetic_order": "none"}, "run_times": {"this_property": ["HSE06 single point with band energies (10 atoms, 45 k-points, bands at 7 k-points): 27 s on 32 vCPUs (Intel Xeon).", "HSE06 single point with band energies (10 atoms, 12 k-points, bands at 3 k-points): 7 s on 16 vCPUs (AMD EPYC).", "HSE06+SOC single point with band energies (10 atoms, 12 k-points, bands at 3 k-points): 9.8 min on 32 vCPUs (Intel Xeon).", "Together these used 5.5 vCPU-hours."]}}